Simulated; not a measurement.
{"formula": "Y2PoS2", "space_group": "P-3m1", "property": "band gap", "method": {"name": "HSE06, without phonons or spin–orbit coupling, but for the values that name the coupling", "program": "dft", "known_error": "We have no test against measurement on compounds of Po or At, and in our tests on 56 of Tl, Pb or Bi, HSE06 without spin–orbit coupling missed the measured gap by 0.5 eV on average, and was usually too wide."}, "notes": ["The change that spin–orbit coupling makes to the gap is from HSE06 made self-consistent with it.", "In our tests on 16 gaps under 4 eV, HSE06 with the coupling was 0.2 eV narrower than measured on average, and it can be 1 eV narrower in an ionic crystal.", "The remaining notes are on the crystal's structure and ground state.", "Nearly all the compounds of Po from which the hull is built are copies of like elements' compounds, so a missing competing phase is likelier than usual."], "structure": {"cell": {"a": 4.496, "c": 7.737}, "sites": [["Y", "2d", "1/3", "2/3", 0.2745], ["Po", "1a", 0, 0, 0], ["S", "2d", "1/3", "2/3", 0.634]], "relaxed_in": "r²SCAN+rVV10", "starting_structure": "a guess, made by putting other elements into another crystal's structure, with its cell estimated from like compounds, by learned potentials and a fit to DFT's volumes"}, "values": {"band_gap_eV": 2.15, "gap_type": "indirect", "valence_top_at": "Γ", "conduction_bottom_at": "K", "least_direct_gap_eV": 2.77, "least_direct_gap_at": "Γ", "band_gap_with_spin_orbit_eV": 1.43, "least_direct_gap_with_spin_orbit_eV": 2.05}, "ground_state": {"method": "r²SCAN+rVV10", "program": "dft", "energy_above_hull_meV_per_atom": 15, "band_gap_eV": 1.66, "band_gap_with_spin_orbit_eV": 1.07, "magnetic_order": "none"}, "run_times": {"this_property": ["HSE06 single point with band energies, 2 runs (5 atoms): 12 s (75 k-points, bands at 3 k-points) and 12 s (36 k-points, bands at 1 k-point) on 16 vCPUs (Intel Xeon).", "HSE06+SOC single point with band energies (5 atoms, 36 k-points, bands at 1 k-point): 61 s on 16 vCPUs (Intel Xeon).", "Together these used 23 vCPU-minutes."]}}